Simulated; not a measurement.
{"property": "how strain changes a point defect's energies", "host": "α-Al2O3", "formula": "Al2O3", "defect": "Ga on a site of Al paired with Y on a site of Al", "symbol": "Ga_Al–Y_Al", "method": "Plane-wave PAW DFT, in a supercell of 190 sites with one k-point away from Γ, Gaussian smearing of 0.01 eV and no symmetry, at 0 K and without vibrations, dispersion or spin–orbit coupling. Each charge starts from its own lowest site, structure and spin, which a search of many sites, rebonded shapes and random moves had found in r²SCAN and HSE06, without strain and with an older build. HSE06 relaxed the atoms to 0.005 eV/Å without strain, and to 0.01 at each strain of the series. DD-r²SCAN and r²SCAN each moved the atoms again, without strain. Each method has its own lattice and elastic constants, and its cutoff's middle is 510 eV in HSE06, 570 eV in DD-r²SCAN and 570 eV in r²SCAN. DD-r²SCAN is a dielectric-dependent global hybrid on r²SCAN, whose 32.2% of exact exchange is the inverse of r²SCAN's optical permittivity. G₀W₀ gives only the slope of the host's gap, on r²SCAN's orbitals and lattice and among 4×4×4 k-points. Each relaxed cell was searched for lower electronic states, with an open shell's net spin held. A strained one starts from the unstrained structure and magnetic order, so another form may come lower under strain. Dipoles come from the stress less the perfect supercell's, averaged over the defect's own symmetry. Charged formation energies have Kumagai and Oba's correction, with r²SCAN's static permittivity and its slope in the strain. Their dipoles take the band edge's own slope, in place of the program's estimated offset.", "known_error": "Against measurements, and as a share of their mean size, HSE06 missed the volumes of 12 dopants in Si, Ge, GaAs and diamond by 20% on average, the pressure shifts of 16 levels in Si, Ge, GaAs and InP by 19%, and the traceless dipoles of 6 defects in Si and diamond by 26%, with every clear sign right. Most of those levels' shifts are largely the band's own. No other host was checked, and so no oxide or nitride.", "definitions": "Strain and stress are positive in tension. The conventional cell's a lies along x and its b in the plane of x and y, and tensors are listed as xx, yy, zz, yz, xz and xy. The elastic dipole is minus the formation energy's slope in the strain, with the atoms' chemical potentials fixed. The relaxation volume is that energy's slope in the pressure, where 1 Å³ is 6.24 meV/GPa. It's the crystal's change of volume at a fixed number of sites. An atom's listed neighbours are only its nearest, and may leave out bonds that are over about a tenth longer. A charged defect's values depend on where its electrons go, and have the Fermi level tied to the valence band's top unless they name the conduction band. Where a strain splits either edge, dipoles and slopes take its mean, while the series takes the highest valence state and the lowest conduction one. Under biaxial strain the crystal is a film on the named plane with a free face, and under uniaxial stress a bar along the named direction with free sides, both by linear elasticity. Slopes are for the printed orientation under each equivalent plane or direction. The series takes at each sign the one that lowers the energy most, as if the defect could turn. Each charge is oriented and turned by itself, so the difference of two charges' printed slopes needn't be a level's. The values hold only for the printed form and its copies under the host's symmetry. Any form on an unlike site or along an unlike bond wasn't strained, though it can lie close in energy and have slopes of the other sign.", "notes": ["All the methods share a supercell and k-point that needn't have the host's symmetry. Where an unpaired electron has nearly equal orbitals to choose from, that can pick one or turn the dipole."], "host_crystal": {"space_group": "R-3c", "a_b_c_Å": {"HSE06": [4.753, 4.753, 12.98], "DD-r²SCAN": [4.719, 4.719, 12.89], "r²SCAN": [4.759, 4.759, 12.996]}, "volume_per_atom_Å3": {"HSE06": 8.46, "DD-r²SCAN": 8.29, "r²SCAN": 8.5}, "bulk_modulus_GPa": {"HSE06": 258, "DD-r²SCAN": 277, "r²SCAN": 255}, "elastic_constants_in_HSE06_GPa": {"C11": 500, "C12": 166, "C13": 121, "C14": 21, "C24": -21, "C33": 503, "C44": 150, "C56": 21, "C66": 167}, "band_gap_eV": {"HSE06": 8.17, "DD-r²SCAN": 10.51, "r²SCAN": 7.15}, "gap_under_pressure_meV_per_GPa": {"HSE06": 51.3, "DD-r²SCAN": 50.2, "r²SCAN": 49.6, "G₀W₀": 56.8}, "dipole_to_add_per_unit_charge_for_the_conduction_band_in_HSE06_eV": [17.6, 17.6, 5.3, 0.0, 0.0, 0.0]}, "states": [{"charge": 1, "net_spin_μB": 1, "structure_in_HSE06": {"point_group_within_0.04_Å": "1", "in_words": "One Y has 6 O at 2.06 to 2.31 Å and 4 Al at 2.90 to 2.98 Å, and lies 0.34 Å from a site of Al, which in the perfect crystal has 6 neighbours at a mean 1.91 Å. One Ga has 4 O at 1.84 to 1.93 Å and 1 O at 2.09 Å, and lies 0.20 Å from a site of Al, which in the perfect crystal has 6 neighbours at a mean 1.91 Å. The host's other largest moves are O by 0.48 Å, O by 0.32 Å, O by 0.30 Å and O by 0.30 Å. The largest moments, in μB, are 0.63 on O and 0.12 on O.", "nearest_atoms_Å": ["Y -1.17 0.63 -1.01", "Ga 1.17 -0.63 1.01", "O 0.36 0.90 1.63", "O 2.88 -0.81 1.65", "O 0.24 -2.13 1.73", "O 0.01 -1.05 -0.47", "O -3.15 0.59 -0.47", "O -0.33 2.44 -0.47", "O 1.89 0.59 -0.53", "O -1.99 -0.61 -2.72", "O 0.32 0.64 -2.73", "O -1.92 2.01 -2.70", "O 2.07 -2.09 -0.72", "Al 1.24 -0.72 -1.92", "Al -3.64 -0.69 -1.86", "Al -1.21 0.69 -3.96", "Al -1.20 3.49 -1.85"]}, "Bader_charges_and_volumes_in_HSE06": "Y +2.22 e and 10.9 Å³; Ga +2.02 e and 7.0 Å³; the perfect host's Al +2.59 e and 3.1 Å³; the perfect host's O -1.72 e and 12.0 Å³", "elastic_dipole_eV": {"HSE06": [26.5, 29.6, 26.2, 1.1, 0.2, 1.0], "DD-r²SCAN": [28.2, 31.9, 27.4, 1.7, 0.5, 1.0], "r²SCAN": [26.2, 29.0, 25.4, 0.8, -0.1, 1.1]}, "relaxation_volume_Å3": {"HSE06": 17.0, "DD-r²SCAN": 16.9, "r²SCAN": 16.8}, "relaxation_volume_with_the_Fermi_level_at_the_conduction_band_Å3": {"HSE06": 25.2, "DD-r²SCAN": 24.9, "r²SCAN": 24.8}, "slopes_of_the_formation_energy": {"meV_per_%_of_biaxial_strain": {"(0 0 1)": {"HSE06": -435, "DD-r²SCAN": -470, "r²SCAN": -433}}, "meV_per_%_of_strain_under_uniaxial_stress": {"[1 0 0]": {"HSE06": -130, "DD-r²SCAN": -139, "r²SCAN": -133}, "[0 1 0]": {"HSE06": -152, "DD-r²SCAN": -169, "r²SCAN": -150}, "[1 1 0]": {"HSE06": -175, "DD-r²SCAN": -189, "r²SCAN": -175}}}}, {"charge": 0, "net_spin_μB": 0, "structure_in_HSE06": {"point_group_within_0.1_Å": "3", "in_words": "One Y has 3 O at 2.06 Å, 3 O at 2.27 Å, 3 Al at 2.94 Å and 1 Ga at 2.95 Å, and lies 0.29 Å from a site of Al, which in the perfect crystal has 6 neighbours at a mean 1.91 Å. One Ga has 6 O at 1.91 to 2.03 Å, and lies on a site of Al, which in the perfect crystal has 6 neighbours at a mean 1.91 Å. The host's other largest moves are O by 0.33 Å, O by 0.33 Å and O by 0.33 Å.", "nearest_atoms_Å": ["Y 0.00 0.00 -1.48", "Ga 0.00 0.00 1.47", "O -0.75 1.54 2.32", "O -0.96 -1.42 2.32", "O 1.71 -0.12 2.32", "O 0.75 -1.37 0.17", "O -1.56 0.04 0.17", "O 0.81 1.34 0.17", "O 1.97 0.11 -2.06", "O -0.89 -1.76 -2.06", "O -1.08 1.65 -2.06", "Al -2.44 1.43 -0.68", "Al -0.02 -2.83 -0.68", "Al 2.46 1.40 -0.68"]}, "Bader_charges_and_volumes_in_HSE06": "Y +2.21 e and 10.7 Å³; Ga +2.04 e and 6.6 Å³", "elastic_dipole_eV": {"HSE06": [30.2, 30.2, 18.5, 0.0, 0.0, 0.0], "DD-r²SCAN": [32.1, 32.1, 18.9, 0.0, 0.0, 0.0], "r²SCAN": [30.3, 30.3, 17.9, 0.0, 0.0, 0.0]}, "relaxation_volume_Å3": {"HSE06": 16.2, "DD-r²SCAN": 15.9, "r²SCAN": 16.2}, "slopes_of_the_formation_energy": {"meV_per_%_of_biaxial_strain": {"(0 0 1)": {"HSE06": -515, "DD-r²SCAN": -552, "r²SCAN": -521}}, "meV_per_%_of_strain_under_uniaxial_stress": {"[1 0 0], [0 1 0], [1 1 0]": {"HSE06": -180, "DD-r²SCAN": -195, "r²SCAN": -184}}}}, {"charge": -2, "net_spin_μB": 0, "structure_in_HSE06": {"point_group_within_0.1_Å": "3", "in_words": "One Ga has 3 O at 1.99 Å and 1 Y at 2.60 Å, and lies 0.24 Å from a site of Al, which in the perfect crystal has 6 neighbours at a mean 1.91 Å. One Y has 6 O at 2.14 to 2.21 Å, 1 Ga at 2.60 Å and 3 Al at 2.89 Å, and lies 0.28 Å from a site of Al, which in the perfect crystal has 6 neighbours at a mean 1.91 Å. The host's other largest moves are O by 0.50 Å, O by 0.50 Å and O by 0.50 Å.", "nearest_atoms_Å": ["Ga 0.00 0.00 -1.30", "Y 0.00 0.00 1.30", "O 1.85 0.14 -2.01", "O -0.80 -1.67 -2.01", "O -1.05 1.53 -2.01", "O 0.95 -1.69 0.39", "O -1.94 0.02 0.38", "O 0.99 1.67 0.39", "O -0.79 1.69 2.48", "O 1.86 -0.16 2.48", "O -1.07 -1.53 2.48", "Al 0.01 2.89 1.14", "Al 2.50 -1.45 1.14", "Al -2.51 -1.44 1.14"]}, "Bader_charges_and_volumes_in_HSE06": "Ga +0.91 e and 11.5 Å³; Y +2.08 e and 10.8 Å³", "elastic_dipole_eV": {"HSE06": [58.3, 58.3, 30.5, 0.0, 0.0, 0.0], "DD-r²SCAN": [61.0, 61.0, 32.8, 0.0, 0.0, 0.0], "r²SCAN": [57.9, 57.9, 29.6, 0.0, 0.0, 0.0]}, "relaxation_volume_Å3": {"HSE06": 30.1, "DD-r²SCAN": 29.5, "r²SCAN": 30.0}, "relaxation_volume_with_the_Fermi_level_at_the_conduction_band_Å3": {"HSE06": 13.7, "DD-r²SCAN": 13.4, "r²SCAN": 14.1}, "slopes_of_the_formation_energy": {"meV_per_%_of_biaxial_strain": {"(0 0 1)": {"HSE06": -1019, "DD-r²SCAN": -1062, "r²SCAN": -1019}}, "meV_per_%_of_strain_under_uniaxial_stress": {"[1 0 0], [0 1 0], [1 1 0]": {"HSE06": -357, "DD-r²SCAN": -375, "r²SCAN": -359}}}}], "levels": [{"transition": "(+1/0)", "notes": ["These charges' lowest forms are different centres, on unlike sites, along unlike axes or with their parts exchanged. So this level and its shifts hold only if the defect can move from one to the other.", "In r²SCAN it lies outside the gap."], "above_the_valence_band_eV": {"HSE06": 0.49, "DD-r²SCAN": 1.45, "r²SCAN": -0.07}, "growth_of_its_distance_from_the_valence_band_meV_per_GPa": {"HSE06": -5, "DD-r²SCAN": -6, "r²SCAN": -4}, "growth_of_its_distance_from_the_conduction_band_meV_per_GPa": {"HSE06": 56, "DD-r²SCAN": 56, "r²SCAN": 53}}, {"transition": "(0/-2)", "above_the_valence_band_eV": {"HSE06": 7.34, "DD-r²SCAN": 8.77, "r²SCAN": 6.5}, "growth_of_its_distance_from_the_valence_band_meV_per_GPa": {"HSE06": 43, "DD-r²SCAN": 43, "r²SCAN": 43}, "growth_of_its_distance_from_the_conduction_band_meV_per_GPa": {"HSE06": 8, "DD-r²SCAN": 8, "r²SCAN": 7}}], "agreement_of_the_methods": "Each of the defect's volumes and slopes has 3 methods. Of the 17 that aren't close to zero, they agree on every sign, and their range is a median 5% of the largest size. They agree on the order of the charges' volumes.", "series_in_HSE06": {"hydrostatic_pressure": {"volume_change_%": [-1.5, 0.0, 1.5], "pressure_GPa": [3.99, 0.0, -3.74], "band_gap_eV": [8.369, 8.17, 7.973], "charge_+1": {"change_in_formation_energy_meV": [414, 0, -407], "the_same_at_the_conduction_band_meV": [613, 0, -604], "mean_distance_from_Y_to_its_6_nearest_O_Å": [2.176, 2.182, 2.189], "mean_distance_from_Ga_to_its_4_nearest_O_Å": [1.869, 1.876, 1.883]}, "charge_0": {"change_in_formation_energy_meV": [395, 0, -386], "mean_distance_from_Y_to_its_6_nearest_O_Å": [2.16, 2.167, 2.174], "mean_distance_from_Ga_to_its_6_nearest_O_Å": [1.962, 1.972, 1.983]}, "charge_-2": {"change_in_formation_energy_meV": [733, 0, -719], "mean_distance_from_Ga_to_its_3_nearest_O_Å": [1.973, 1.988, 2.002], "mean_distance_from_Y_to_its_6_nearest_O_Å": [2.166, 2.175, 2.184]}, "(+1/0)_between_different_centres_above_the_valence_band_eV": [0.468, 0.487, 0.507], "(0/-2)_above_the_valence_band_eV": [7.509, 7.34, 7.174]}, "biaxial_strain_on_(0 0 1)": {"strain_%": [-2.0, -1.0, 0.0, 1.0, 2.0], "stress_GPa": [-13.01, -6.29, 0.0, 5.88, 11.37], "volume_change_per_unit_strain": 1.52, "band_gap_eV": [8.594, 8.408, 8.17, 7.843, 7.519], "rise_of_the_valence_top_beyond_its_mean_slope_meV": [222, 88, 0, -2, -6], "charge_+1": {"change_in_formation_energy_meV": [1088, 522, 0, -441, -884], "the_same_at_the_conduction_band_meV": [1512, 760, 0, -768, -1535], "mean_distance_from_Y_to_its_6_nearest_O_Å": [2.158, 2.17, 2.182, 2.194, 2.206], "mean_distance_from_Ga_to_its_4_nearest_O_Å": [1.859, 1.867, 1.876, 1.886, 1.896]}, "charge_0": {"change_in_formation_energy_meV": [1061, 523, 0, -507, -998], "mean_distance_from_Y_to_its_6_nearest_O_Å": [2.141, 2.154, 2.167, 2.18, 2.193], "mean_distance_from_Ga_to_its_6_nearest_O_Å": [1.95, 1.961, 1.972, 1.983, 1.995]}, "charge_-2": {"change_in_formation_energy_meV": [1594, 845, 0, -1017, -2030], "mean_distance_from_Ga_to_its_3_nearest_O_Å": [1.94, 1.963, 1.988, 2.015, 2.046], "mean_distance_from_Y_to_its_6_nearest_O_Å": [2.152, 2.164, 2.175, 2.185, 2.195]}, "(+1/0)_between_different_centres_above_the_valence_band_eV": [0.46, 0.488, 0.487, 0.42, 0.372], "(0/-2)_above_the_valence_band_eV": [7.606, 7.501, 7.34, 7.085, 6.824]}, "uniaxial_stress_along_[1 0 0]_unless_another_is_named": {"strain_%": [-1.0, 0.0, 1.0], "stress_GPa": [-4.3, 0.0, 4.23], "volume_change_per_unit_strain": 0.53, "band_gap_eV": [8.242, 8.17, 8.053], "rise_of_the_valence_top_beyond_its_mean_slope_meV": [40, 0, 0], "charge_+1": {"direction": ["[1 0 0]", null, "[1 1 0]"], "change_in_formation_energy_meV": [167, 0, -175], "the_same_at_the_conduction_band_meV": [239, 0, -292], "mean_distance_from_Y_to_its_6_nearest_O_Å": [2.179, 2.182, 2.187], "mean_distance_from_Ga_to_its_4_nearest_O_Å": [1.873, 1.876, 1.878]}, "charge_0": {"change_in_formation_energy_meV": [180, 0, -181], "mean_distance_from_Y_to_its_6_nearest_O_Å": [2.162, 2.167, 2.172], "mean_distance_from_Ga_to_its_6_nearest_O_Å": [1.968, 1.972, 1.976]}, "charge_-2": {"change_in_formation_energy_meV": [275, 0, -360], "mean_distance_from_Ga_to_its_3_nearest_O_Å": [1.979, 1.988, 1.997], "mean_distance_from_Y_to_its_6_nearest_O_Å": [2.171, 2.175, 2.179]}, "(+1/0)_between_different_centres_above_the_valence_band_eV": [0.5, 0.487, 0.481], "(0/-2)_above_the_valence_band_eV": [7.387, 7.34, 7.25]}}, "run_times": ["HSE06 relaxation and search for lower states of the perfect supercell, in the DFT code (190 atoms): 35 s on one H200.", "HSE06 relaxation and search for lower states, in the DFT code, 3 runs (190 atoms): 28 to 42 s each on one H100.", "HSE06 relaxations and searches for lower states under strain of the perfect supercell, in the DFT code (190 atoms): 43 s on one H100.", "HSE06 relaxations and searches for lower states under strain of the perfect supercell, in the DFT code, 3 runs (190 atoms): 38 to 74 s each on one H200.", "HSE06 relaxations and searches for lower states under strain, in the DFT code, 3 runs (190 atoms): 158 to 191 s each on one H100.", "DD-r²SCAN relaxation and search for lower states of the perfect supercell, in the DFT code (190 atoms): 36 s on one H200.", "DD-r²SCAN relaxation and search for lower states, in the DFT code, 3 runs (190 atoms): 37 to 44 s each on one H100.", "r²SCAN relaxation and search for lower states of the perfect supercell, in the DFT code (190 atoms): 118 s on 8 vCPUs (AMD EPYC).", "r²SCAN relaxation and search for lower states, in the DFT code, 3 runs (190 atoms): 173 to 344 s each on 8 vCPUs (AMD EPYC 9755)."]}